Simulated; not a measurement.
{"series": "Ordered monolayers: R = octadecyl; bare monoclinic ZrO₂(001); 2.48 molecules per nm²", "what_changes": "the head", "about": "These values are gathered from the members' own records, and the series may have further members that aren't given here. A pair of members is compared in the methods that have both. The methods disagree on it if two put it in opposite orders, each by more than any stated margin, and it's otherwise too close to tell if one is within that margin. Signs are counted likewise. A percentage is null where the mean size is within the margin. Agreement between methods doesn't show that they're right.", "quantities": [{"quantity": "the energy of the equation, per molecule, in eV", "methods_and_checks": ["Plane-wave PAW DFT in VASP 6.6.1, at 0 K with no vibrations. rev-vdW-DF2 relaxed the structures, and r²SCAN+rVV10, optB88-vdW and BEEF-vdW are single points on those. These calculations missed our marks against measured monolayers, as their changes of work function are off by 69 to 87%, mostly too negative, and their energies are unchecked. A second, harder search of 55 random layers found a packing over 0.1 eV lower for 3 of them, by up to 0.3 eV (16%). It moved their changes of work function, which depend strongly on the packing, by about 0.14 eV (12%) on average, and by up to 1.6 eV."], "members": [{"member": "R–COOH → RCOO* + H*", "note": "One of the face's O has moved by 2.5 Å under the layer, and the values include that change of the face.", "rev-vdW-DF2": -3.64, "r²SCAN+rVV10": -3.93, "optB88-vdW": -4.38, "BEEF-vdW": -2.84}, {"member": "R–NH₂ → RNH₂*", "note": "One of the face's O has moved by 1.7 Å under the layer, and the values include that change of the face.", "rev-vdW-DF2": -2.78, "r²SCAN+rVV10": -2.86, "optB88-vdW": -3.44, "BEEF-vdW": -2.32}, {"member": "R–OH → RO* + H*", "rev-vdW-DF2": -3.33, "r²SCAN+rVV10": -3.52, "optB88-vdW": -4.01, "BEEF-vdW": -2.63}, {"member": "R–PO(OH)₂ → RPO₃H* + H*", "note": "Protons moved as it relaxed. In each cell the molecules have given 4 to the face, where by the equation they give 2. The values are of the relaxed structure. One of the face's O has moved by 2.9 Å under the layer, and the values include that change of the face.", "rev-vdW-DF2": -4.85, "r²SCAN+rVV10": -5.3, "optB88-vdW": -5.61, "BEEF-vdW": -3.64}, {"member": "R–SH → RS* + H*", "note": "One of the face's O has moved by 1.7 Å under the layer, and the values include that change of the face.", "rev-vdW-DF2": -2.8, "r²SCAN+rVV10": -3.02, "optB88-vdW": -3.47, "BEEF-vdW": -2.16}, {"member": "R–SO₃H → RSO₃* + H*", "note": "One of the face's O has moved by 2.2 Å under the layer, and the values include that change of the face.", "rev-vdW-DF2": -4.06, "r²SCAN+rVV10": -4.34, "optB88-vdW": -4.81, "BEEF-vdW": -3.45}], "agreement": {"margin": 0.1, "all methods": {"on_each_member's_sign": {"agree": 6, "disagree": 0}, "on_each_pair's_order": {"agree": 14, "disagree": 1}}, "r²SCAN+rVV10 against rev-vdW-DF2": {"on_each_member's_sign": {"agree": 6, "disagree": 0}, "on_each_pair's_order": {"agree": 14, "disagree": 0, "too_close_to_tell": 1}, "mean_difference": -0.252, "mean_absolute_difference_as_percent_of_the_mean_size": 7.0, "mean_absolute_difference_in_changes_between_members_as_percent_of_their_mean_size": 15.3}, "optB88-vdW against rev-vdW-DF2": {"on_each_member's_sign": {"agree": 6, "disagree": 0}, "on_each_pair's_order": {"agree": 14, "disagree": 0, "too_close_to_tell": 1}, "mean_difference": -0.71, "mean_absolute_difference_as_percent_of_the_mean_size": 19.9, "mean_absolute_difference_in_changes_between_members_as_percent_of_their_mean_size": 5.5}, "BEEF-vdW against rev-vdW-DF2": {"on_each_member's_sign": {"agree": 6, "disagree": 0}, "on_each_pair's_order": {"agree": 14, "disagree": 0, "too_close_to_tell": 1}, "mean_difference": 0.737, "mean_absolute_difference_as_percent_of_the_mean_size": 20.6, "mean_absolute_difference_in_changes_between_members_as_percent_of_their_mean_size": 30.3}}}, {"quantity": "the change of work function, in eV", "methods_and_checks": ["Plane-wave PAW DFT in VASP 6.6.1, at 0 K with no vibrations. rev-vdW-DF2 relaxed the structures, and r²SCAN+rVV10, optB88-vdW and BEEF-vdW are single points on those. These calculations missed our marks against measured monolayers, as their changes of work function are off by 69 to 87%, mostly too negative, and their energies are unchecked. A second, harder search of 55 random layers found a packing over 0.1 eV lower for 3 of them, by up to 0.3 eV (16%). It moved their changes of work function, which depend strongly on the packing, by about 0.14 eV (12%) on average, and by up to 1.6 eV."], "members": [{"member": "R–COOH → RCOO* + H*", "note": "One of the face's O has moved by 2.5 Å under the layer, and the values include that change of the face.", "rev-vdW-DF2": -1.6, "r²SCAN+rVV10": -1.64, "optB88-vdW": -1.6, "BEEF-vdW": -1.55}, {"member": "R–NH₂ → RNH₂*", "note": "One of the face's O has moved by 1.7 Å under the layer, and the values include that change of the face.", "rev-vdW-DF2": -1.87, "r²SCAN+rVV10": -1.91, "optB88-vdW": -1.88, "BEEF-vdW": -1.87}, {"member": "R–OH → RO* + H*", "rev-vdW-DF2": -1.47, "r²SCAN+rVV10": -1.47, "optB88-vdW": -1.47, "BEEF-vdW": -1.43}, {"member": "R–PO(OH)₂ → RPO₃H* + H*", "note": "Protons moved as it relaxed. In each cell the molecules have given 4 to the face, where by the equation they give 2. The values are of the relaxed structure. One of the face's O has moved by 2.9 Å under the layer, and the values include that change of the face.", "rev-vdW-DF2": -1.86, "r²SCAN+rVV10": -1.87, "optB88-vdW": -1.86, "BEEF-vdW": -1.78}, {"member": "R–SH → RS* + H*", "note": "One of the face's O has moved by 1.7 Å under the layer, and the values include that change of the face.", "rev-vdW-DF2": -0.93, "r²SCAN+rVV10": -0.92, "optB88-vdW": -0.93, "BEEF-vdW": -0.88}, {"member": "R–SO₃H → RSO₃* + H*", "note": "One of the face's O has moved by 2.2 Å under the layer, and the values include that change of the face.", "rev-vdW-DF2": -1.37, "r²SCAN+rVV10": -1.36, "optB88-vdW": -1.37, "BEEF-vdW": -1.3}], "agreement": {"margin": 0.3, "all methods": {"on_each_member's_sign": {"agree": 6, "disagree": 0}, "on_each_pair's_order": {"agree": 9, "disagree": 0, "too_close_to_tell": 6}}, "r²SCAN+rVV10 against rev-vdW-DF2": {"on_each_member's_sign": {"agree": 6, "disagree": 0}, "on_each_pair's_order": {"agree": 9, "disagree": 0, "too_close_to_tell": 6}, "mean_difference": -0.0117, "mean_absolute_difference_as_percent_of_the_mean_size": 1.2, "mean_absolute_difference_in_changes_between_members_as_percent_of_their_mean_size": 6.5}, "optB88-vdW against rev-vdW-DF2": {"on_each_member's_sign": {"agree": 6, "disagree": 0}, "on_each_pair's_order": {"agree": 9, "disagree": 0, "too_close_to_tell": 6}, "mean_difference": -0.00167, "mean_absolute_difference_as_percent_of_the_mean_size": 0.1, "mean_absolute_difference_in_changes_between_members_as_percent_of_their_mean_size": 0.8}, "BEEF-vdW against rev-vdW-DF2": {"on_each_member's_sign": {"agree": 6, "disagree": 0}, "on_each_pair's_order": {"agree": 9, "disagree": 0, "too_close_to_tell": 6}, "mean_difference": 0.0483, "mean_absolute_difference_as_percent_of_the_mean_size": 3.2, "mean_absolute_difference_in_changes_between_members_as_percent_of_their_mean_size": 7.8}}}]}